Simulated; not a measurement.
{"material": "I-42m Cu₂HgSiTe₄(001) on P6₃/mmc MnTe(10-10)", "family": "junctions of semiconductors and insulators", "design": {"substrate": "MnTe", "film": "Cu2HgSiTe4", "fit": 1}, "method": "One abrupt interface between two stoichiometric slabs in vacuum, at 0 K, with the film strained to the substrate. Indices are on the axes of each space group's standard setting. Each crystal was relaxed beforehand in r²SCAN+rVV10 in VASP. The learned potential PET-MAD ranked its faces and endings, and with D3 chose the arrangement, and but for magnetic metals and some other magnets set the film's thinning and inner displacements and each slab's far face, which DFT holds as they are. r²SCAN+rVV10 in our DFT code (PAW, 480 eV, dipole correction) relaxed up to 6 Å on each side of the interface, and the same atoms of each slab alone, for up to three pairs of endings. The values are those of the pair with the highest work of separation less the cost of its two cuts, which is the potential's less what the bare slabs gain in DFT. Band edges are those of the unstrained bulk crystals in HSE06, plus any spin–orbit shift from r²SCAN in VASP, lined up by the atoms' potentials in each slab's middle, and followed to the interface along any field there.", "check_against_measurements": {"summary": "The valence offsets were compared with published measurements on 103 pairs, whatever face was measured, and the conduction offsets on 40, many of them derived from measured gaps. They were 0.91 and 0.93 eV off (root mean square). Half of the valence offsets were within 0.38 eV, but 19 missed by over 1 eV, and the worst by 3.9 eV. Sorted afterwards, those with a face that is said to be made neutral by a partly filled plane, or with a warning of a field, did no better than predicting no change, and those with a gap of over 6 eV were about 1.2 eV off. The work and the dipole are unchecked. About a fifth of the library was added after this comparison: most of its magnets, ordered alloys and semimetals, every crystal of over 24 atoms, and those with Pr, Nd or a noble gas.", "properties": {"valence offset": {"bar": "missed, with a mean error in a change of 0.92 eV, against a bar of 0.35 and 1.76 for predicting no change", "least_change_taken_as_resolved": "0.95 eV"}, "conduction offset": {"bar": "missed, with a mean error in a change of 0.70 eV, against a bar of 0.35 and 1.42 for predicting no change", "least_change_taken_as_resolved": "0.95 eV"}}}, "warnings": ["Spin–orbit coupling may close or invert Cu₂HgSiTe₄'s gap, which these edges don't allow for, so they may be out by a few tenths of an eV.", "HSE06 can miss a magnet's gap by over 1 eV. It makes those of iron(III)'s and chromium(III)'s oxides too wide, and those of manganese(II)'s compounds too narrow.", "Nothing tests how far the two crystals would react in time, or whether this interface could be grown. Other faces, endings or oxygen contents can give very different values."], "caution": "Some of these results are doubtful; see the notes after them.", "substrate": {"formula": "MnTe", "space_group": "P6_3/mmc", "lattice_lengths_A": [4.113, 4.113, 6.571], "face": "(10-10)", "cells_in_the_ending": 1, "outer_planes_before_relaxing": "Te, Mn₂ at 1.2 Å, Te at 2.4 Å", "on_the_relaxed_bare_face": "each element's outermost atom lies at a depth of 0.0 Å for Te and 1.3 Å for Mn", "space_group_note": "The group is that without the spins. The cell was relaxed in a magnetic order of lower symmetry.", "hse06_gap_eV": 1.07, "r2scan_rvv10_gap_without_spin_orbit_coupling_eV": 0.75, "spin_orbit_coupling_included": true, "bare_ionisation_energy_eV": 5.25, "bare_electron_affinity_eV": 4.19}, "film": {"formula": "Cu2HgSiTe4", "space_group": "I-42m", "lattice_lengths_A": [6.121, 6.121, 11.793], "face": "(001)", "cells_in_the_ending": 1, "outer_planes_before_relaxing": "Cu, Te₂ at 1.4 Å, HgSi at 2.9 Å (the cut goes through a plane of Cu₂, and leaves it partly filled, with Cu)", "on_the_relaxed_bare_face": "each element's outermost atom lies at a depth of 0.0 Å for Cu, 0.0 Å for Te, 1.7 Å for Hg and 1.7 Å for Si", "note": "The lattice lengths are the unstrained crystal's, and the bare levels the strained film's.", "hse06_gap_eV": 0.69, "r2scan_rvv10_gap_without_spin_orbit_coupling_eV": 0.3, "spin_orbit_coupling_included": true, "bare_ionisation_energy_eV": 4.76, "bare_electron_affinity_eV": 4.06}, "fit": "3 cells of Cu₂HgSiTe₄(001) on 4 of MnTe(10-10), with [1-10] along [1-210], in 108.1 Å² and 208 atoms; the film is strained by +1.2% and −5.0% in the plane and +2.6% along its normal", "values": {"valence_offset_eV": 0.51, "conduction_offset_eV": 0.14, "work_of_separation_J_per_m2": 0.33, "shortest_distance_across_A": 2.82, "interface_dipole_eV": 0.01, "alignment": "between types I and II, as the two conduction edges are nearly level"}, "standard_errors": {}, "definitions": {"valence_offset_eV": "The film's valence edge less the substrate's.", "conduction_offset_eV": "The film's conduction edge less the substrate's.", "work_of_separation_J_per_m2": "The energy to part the interface into two relaxed slabs, with the film still strained.", "shortest_distance_across_A": "The shortest distance between an atom of the substrate and one of the film.", "interface_dipole_eV": "How far joining raises the film's levels against the substrate's, from where a common vacuum level puts them."}, "search": ["the learned potential PET-MAD, with D3's dispersion, relaxed 32 placings, and has a work of separation of 0.34 J/m² for this one", "MnTe ends, before relaxing and in one cell of its face, in Te, Mn₂ at 1.2 Å, Te at 2.4 Å", "Cu₂HgSiTe₄ ends, before relaxing and in one cell of its face, in Cu, Te₂ at 1.4 Å, HgSi at 2.9 Å (the cut goes through a plane of Cu₂, and leaves it partly filled, with Cu)", "the potential has no spin, and was given Mg in place of Mn"], "other_endings": [], "bonding": "shortest distance across 2.82 Å (Cu–Te, the film's atom first); contacts within 1.17 times their covalent radii and 0.7 Å of both atoms' shortest: Cu–Te 3.7 per nm² at 2.82–2.84 Å", "magnetism": ["bulk MnTe is antiferromagnetic, with 4.3 µB on Mn, which came lowest from 6 collinear starts in VASP's r²SCAN before it was relaxed, by 33 meV for each magnetic atom; longer and non-collinear orders weren't tried, and the real crystal's may differ", "in our DFT code's spheres, which differ from VASP's, its magnetic atoms nearest the interface have 4.3 to 4.4 µB on Mn, against 4.4 µB on Mn at the bare face; inside the slab they have 4.4 µB on Mn", "MnTe's cells are counted as magnetic ones, and its slab's moments needn't cancel", "MnTe's spin–orbit shifts are for one arbitrary direction of its spins", "with spins started as in the bulk, the joined cell has 0.0 µB, and its parts 0.0"], "moments_of_the_structures_atoms_bohr_magnetons": [0.0, 4.4, -4.4, -0.0, 0.0, 4.38, -4.39, 0.0, -0.0, 4.35, -4.35, 0.0, 0.0, 4.35, -4.35, 0.0, 0.0, 4.35, -4.35, 0.0, -0.0, 4.37, -4.37, -0.0, 0.0, 4.35, -4.3, 0.0, 0.0, 4.4, -4.4, -0.0, 0.0, 4.38, -4.39, 0.0, -0.0, 4.35, -4.35, 0.0, 0.0, 4.35, -4.35, 0.0, 0.0, 4.35, -4.35, 0.0, 0.0, 4.37, -4.36, 0.0, -0.0, 4.3, -4.35, -0.01, 0.0, 4.4, -4.4, -0.0, 0.0, 4.38, -4.39, -0.0, -0.0, 4.35, -4.35, -0.0, 0.0, 4.35, -4.35, -0.0, -0.0, 4.35, -4.35, -0.0, 0.0, 4.36, -4.37, -0.0, 0.01, 4.37, -4.37, -0.01, 0.0, 4.4, -4.4, -0.0, 0.0, 4.38, -4.39, -0.0, -0.0, 4.35, -4.35, -0.0, 0.0, 4.35, -4.35, -0.0, 0.0, 4.35, -4.35, -0.0, 0.0, 4.37, -4.36, 0.0, -0.01, 4.36, -4.36, 0.01, -0.0, -0.0, 0.0, -0.0, -0.0, -0.0, -0.0, -0.0, -0.0, -0.0, 0.0, -0.0, 0.0, -0.0, -0.0, -0.0, -0.0, -0.0, -0.0, 0.0, 0.0, 0.0, -0.0, 0.0, -0.0, 0.0, -0.0, 0.0, -0.0, 0.0, 0.0, -0.0, -0.0, -0.0, 0.0, 0.0, -0.0, -0.0, -0.0, 0.0, -0.0, 0.0, -0.0, -0.0, 0.0, -0.0, -0.0, 0.0, -0.0, -0.0, 0.0, -0.0, 0.0, -0.0, 0.0, -0.0, 0.0, -0.0, 0.0, 0.0, 0.0, -0.0, 0.0, -0.01, 0.0, -0.0, -0.0, 0.0, 0.0, 0.0, 0.0, -0.0, 0.0, -0.0, 0.0, 0.0, -0.0, 0.0, 0.0, -0.0, 0.0, 0.0, 0.0, -0.0, -0.0, 0.0, -0.0, -0.0, -0.0, 0.0, -0.0, -0.0, 0.0, -0.0, -0.0, 0.01], "structure": {"cell_A": [[-8.225, 0.0, 0.0], [-4.113, -13.143, 0.0], [0.0, 0.0, 64.0]], "symbols": "Te Mn Mn Te Te Mn Mn Te Te Mn Mn Te Te Mn Mn Te Te Mn Mn Te Te Mn Mn Te Te Mn Mn Te Te Mn Mn Te Te Mn Mn Te Te Mn Mn Te Te Mn Mn Te Te Mn Mn Te Te Mn Mn Te Te Mn Mn Te Te Mn Mn Te Te Mn Mn Te Te Mn Mn Te Te Mn Mn Te Te Mn Mn Te Te Mn Mn Te Te Mn Mn Te Te Mn Mn Te Te Mn Mn Te Te Mn Mn Te Te Mn Mn Te Te Mn Mn Te Te Mn Mn Te Te Mn Mn Te Cu Te Te Hg Si Te Te Cu Cu Te Te Hg Si Te Te Cu Cu Te Te Hg Si Te Te Cu Cu Te Te Hg Si Te Te Cu Cu Te Te Hg Si Te Te Cu Cu Te Te Hg Si Te Te Cu Cu Te Te Hg Si Te Te Cu Cu Te Te Hg Si Te Te Cu Cu Te Te Hg Si Te Te Cu Cu Te Te Hg Si Te Te Cu Cu Te Te Hg Si Te Te Cu Cu Te Te Hg Si Te Te Cu", "substrate_atoms": 112, "positions_from_the_learned_potential_A": [[-6.16, -4.93, 7.73], [-8.22, -6.41, 9.12], [-8.22, -3.44, 9.13], [-6.17, -1.64, 10.19], [-8.23, -4.93, 11.59], [-6.17, -6.58, 12.75], [-6.17, -3.27, 12.75], [-4.11, -1.64, 14.0], [-6.17, -4.93, 15.18], [-8.23, -6.57, 16.37], [-8.23, -3.29, 16.37], [-6.17, -1.64, 17.56], [-8.23, -4.93, 18.75], [-6.17, -6.57, 19.93], [-6.17, -3.29, 19.93], [-4.11, -1.64, 21.12], [-6.17, -4.93, 22.31], [-8.23, -6.57, 23.49], [-8.23, -3.29, 23.49], [-6.17, -1.64, 24.68], [-8.23, -4.93, 25.87], [-6.17, -6.56, 27.09], [-6.17, -3.29, 27.08], [-4.1, -1.63, 28.3], [-6.17, -4.93, 29.54], [-8.25, -6.64, 30.71], [-8.25, -3.2, 30.63], [-6.21, -1.86, 32.04], [-2.05, -4.93, 7.73], [-4.11, -6.41, 9.12], [-4.11, -3.44, 9.13], [-2.05, -1.64, 10.19], [-4.11, -4.93, 11.59], [-10.28, -6.58, 12.75], [-2.06, -3.27, 12.75], [-8.23, -1.64, 14.0], [-2.06, -4.93, 15.18], [-4.11, -6.57, 16.37], [-4.11, -3.29, 16.37], [-2.06, -1.64, 17.56], [-4.11, -4.93, 18.75], [-10.28, -6.57, 19.93], [-2.06, -3.29, 19.93], [-8.23, -1.64, 21.12], [-2.06, -4.93, 22.31], [-4.11, -6.57, 23.49], [-4.11, -3.29, 23.49], [-2.06, -1.64, 24.68], [-4.11, -4.93, 25.87], [-10.28, -6.57, 27.07], [-2.06, -3.29, 27.06], [-8.24, -1.62, 28.26], [-2.06, -4.93, 29.61], [-4.1, -6.66, 30.63], [-4.1, -3.22, 30.71], [-2.04, -1.68, 32.11], [-6.16, -11.5, 7.73], [-8.22, -12.98, 9.12], [-8.22, -10.01, 9.13], [-6.17, -8.21, 10.19], [-8.23, -11.5, 11.59], [-2.06, -0.01, 12.75], [-6.17, -9.84, 12.75], [-4.11, -8.21, 14.0], [-6.17, -11.5, 15.18], [-4.11, 0.0, 16.37], [-8.23, -9.86, 16.37], [-6.17, -8.21, 17.56], [-8.23, -11.5, 18.75], [-2.06, 0.0, 19.93], [-6.17, -9.86, 19.93], [-4.11, -8.21, 21.12], [-6.17, -11.5, 22.31], [-4.11, 0.0, 23.49], [-8.23, -9.86, 23.49], [-6.17, -8.21, 24.68], [-8.23, -11.5, 25.87], [-6.18, -13.12, 27.09], [-6.18, -9.86, 27.1], [-4.1, -8.24, 28.26], [-6.18, -11.48, 29.75], [-4.13, -0.15, 30.75], [-8.22, -9.71, 30.75], [-6.13, -8.0, 32.04], [-10.27, -11.5, 7.73], [-4.11, -12.98, 9.12], [-4.11, -10.01, 9.13], [-10.28, -8.21, 10.19], [-4.11, -11.5, 11.59], [-6.17, -0.01, 12.75], [-10.28, -9.84, 12.75], [-8.23, -8.21, 14.0], [-10.28, -11.5, 15.18], [-8.23, 0.0, 16.37], [-4.11, -9.86, 16.37], [-10.28, -8.21, 17.56], [-4.11, -11.5, 18.75], [-6.17, 0.0, 19.93], [-10.28, -9.86, 19.93], [-8.23, -8.21, 21.12], [-10.28, -11.5, 22.31], [-8.23, 0.0, 23.49], [-4.11, -9.86, 23.49], [-10.28, -8.21, 24.68], [-4.11, -11.5, 25.87], [-10.28, -13.13, 27.1], [-10.27, -9.87, 27.09], [-8.24, -8.23, 28.3], [-10.28, -11.52, 29.74], [-8.22, -0.17, 30.72], [-4.13, -9.69, 30.72], [-10.31, -8.18, 32.11], [-4.15, -2.71, 56.27], [-10.0, -11.23, 56.21], [-6.5, -3.09, 56.2], [-6.15, -0.59, 54.81], [-2.05, -0.59, 54.52], [-8.32, -0.56, 52.94], [-4.0, -0.59, 52.92], [-8.22, -2.76, 51.61], [-4.12, -11.53, 51.63], [-6.16, -2.59, 50.13], [-10.29, -11.72, 50.14], [-2.04, -0.59, 48.58], [-6.17, -0.58, 48.56], [-4.27, -0.58, 46.88], [-8.05, -0.57, 46.87], [-4.11, -2.76, 45.56], [-8.23, -11.53, 45.58], [-10.28, -11.35, 44.09], [-6.18, -2.96, 44.09], [-6.16, -0.59, 42.54], [-2.05, -0.58, 42.51], [-8.38, -0.58, 40.84], [-3.94, -0.57, 40.83], [-8.22, -2.76, 39.51], [-4.12, -11.53, 39.53], [-6.18, -2.65, 38.02], [-10.28, -11.76, 38.11], [-2.03, -0.57, 36.6], [-6.17, -0.6, 36.52], [-4.25, -0.79, 34.91], [-8.07, -0.3, 34.93], [-8.24, -11.51, 34.8], [-8.26, -7.09, 56.27], [-1.78, -2.46, 56.21], [-2.39, -7.47, 56.2], [-2.03, -4.97, 54.81], [-6.16, -4.97, 54.52], [-4.2, -4.94, 52.94], [-8.11, -4.97, 52.92], [-4.11, -7.15, 51.61], [-4.12, -2.77, 51.63], [-10.28, -6.97, 50.13], [-2.06, -2.96, 50.14], [-6.16, -4.97, 48.58], [-2.05, -4.96, 48.56], [-8.38, -4.96, 46.88], [-3.94, -4.95, 46.87], [-8.22, -7.15, 45.56], [-8.23, -2.77, 45.58], [-2.05, -2.59, 44.09], [-10.29, -7.34, 44.09], [-2.04, -4.97, 42.54], [-6.17, -4.96, 42.51], [-4.27, -4.96, 40.84], [-8.05, -4.95, 40.83], [-4.11, -7.15, 39.51], [-4.12, -2.77, 39.53], [-10.28, -6.88, 38.0], [-2.06, -3.03, 38.0], [-6.17, -4.96, 36.3], [-2.05, -4.95, 36.26], [-8.38, -4.98, 34.56], [-3.95, -4.9, 34.57], [-8.25, -2.57, 33.82], [-4.15, -11.47, 56.27], [-5.89, -6.85, 56.21], [-6.5, -11.86, 56.2], [-6.15, -9.35, 54.81], [-10.28, -9.35, 54.52], [-8.32, -9.32, 52.94], [-4.0, -9.35, 52.92], [-8.22, -11.53, 51.61], [-8.23, -7.15, 51.63], [-6.16, -11.35, 50.13], [-6.18, -7.34, 50.14], [-10.27, -9.35, 48.58], [-6.17, -9.34, 48.56], [-4.27, -9.34, 46.88], [-8.05, -9.33, 46.87], [-4.11, -11.53, 45.56], [-4.12, -7.15, 45.58], [-6.16, -6.97, 44.09], [-6.18, -11.72, 44.09], [-6.16, -9.35, 42.54], [-10.28, -9.34, 42.51], [-8.38, -9.34, 40.84], [-3.94, -9.33, 40.83], [-8.22, -11.53, 39.51], [-8.23, -7.15, 39.53], [-6.18, -11.3, 38.11], [-6.16, -7.25, 38.02], [-10.31, -9.35, 36.59], [-6.16, -9.3, 36.52], [-4.27, -9.59, 34.92], [-8.09, -9.09, 34.91], [-4.11, -7.3, 33.84]], "relaxed_positions_A": [[-6.16, -4.93, 7.73], [-8.22, -6.41, 9.12], [-8.22, -3.44, 9.13], [-6.17, -1.64, 10.19], [-8.23, -4.93, 11.59], [-6.17, -6.58, 12.75], [-6.17, -3.27, 12.75], [-4.11, -1.64, 14.0], [-6.17, -4.93, 15.18], [-8.23, -6.57, 16.37], [-8.23, -3.29, 16.37], [-6.17, -1.64, 17.56], [-8.23, -4.93, 18.75], [-6.17, -6.57, 19.93], [-6.17, -3.29, 19.93], [-4.11, -1.64, 21.12], [-6.17, -4.93, 22.31], [-8.23, -6.57, 23.49], [-8.23, -3.29, 23.49], [-6.17, -1.64, 24.68], [-8.23, -4.93, 25.87], [-6.17, -6.56, 27.1], [-6.17, -3.3, 27.1], [-4.1, -1.62, 28.25], [-6.17, -4.93, 29.51], [-8.25, -6.67, 30.64], [-8.26, -3.18, 30.61], [-6.22, -1.85, 31.91], [-2.05, -4.93, 7.73], [-4.11, -6.41, 9.12], [-4.11, -3.44, 9.13], [-2.05, -1.64, 10.19], [-4.11, -4.93, 11.59], [-10.28, -6.58, 12.75], [-2.06, -3.27, 12.75], [-8.23, -1.64, 14.0], [-2.06, -4.93, 15.18], [-4.11, -6.57, 16.37], [-4.11, -3.29, 16.37], [-2.06, -1.64, 17.56], [-4.11, -4.93, 18.75], [-10.28, -6.57, 19.93], [-2.06, -3.29, 19.93], [-8.23, -1.64, 21.12], [-2.06, -4.93, 22.31], [-4.11, -6.57, 23.49], [-4.11, -3.29, 23.49], [-2.06, -1.64, 24.68], [-4.11, -4.93, 25.87], [-10.28, -6.56, 27.08], [-2.06, -3.3, 27.07], [-8.24, -1.63, 28.21], [-2.06, -4.93, 29.58], [-4.09, -6.68, 30.61], [-4.1, -3.19, 30.64], [-2.04, -1.69, 31.98], [-6.16, -11.5, 7.73], [-8.22, -12.98, 9.12], [-8.22, -10.01, 9.13], [-6.17, -8.21, 10.19], [-8.23, -11.5, 11.59], [-2.06, -0.01, 12.75], [-6.17, -9.84, 12.75], [-4.11, -8.21, 14.0], [-6.17, -11.5, 15.18], [-4.11, 0.0, 16.37], [-8.23, -9.86, 16.37], [-6.17, -8.21, 17.56], [-8.23, -11.5, 18.75], [-2.06, 0.0, 19.93], [-6.17, -9.86, 19.93], [-4.11, -8.21, 21.12], [-6.17, -11.5, 22.31], [-4.11, 0.0, 23.49], [-8.23, -9.86, 23.49], [-6.17, -8.21, 24.68], [-8.23, -11.5, 25.87], [-6.17, -13.11, 27.11], [-6.17, -9.88, 27.11], [-4.1, -8.23, 28.21], [-6.18, -11.47, 29.71], [-4.12, -0.19, 30.69], [-8.23, -9.67, 30.69], [-6.13, -8.01, 31.92], [-10.27, -11.5, 7.73], [-4.11, -12.98, 9.12], [-4.11, -10.01, 9.13], [-10.28, -8.21, 10.19], [-4.11, -11.5, 11.59], [-6.17, -0.01, 12.75], [-10.28, -9.84, 12.75], [-8.23, -8.21, 14.0], [-10.28, -11.5, 15.18], [-8.23, 0.0, 16.37], [-4.11, -9.86, 16.37], [-10.28, -8.21, 17.56], [-4.11, -11.5, 18.75], [-6.17, 0.0, 19.93], [-10.28, -9.86, 19.93], [-8.23, -8.21, 21.12], [-10.28, -11.5, 22.31], [-8.23, 0.0, 23.49], [-4.11, -9.86, 23.49], [-10.28, -8.21, 24.68], [-4.11, -11.5, 25.87], [-10.28, -13.12, 27.12], [-10.28, -9.89, 27.1], [-8.24, -8.23, 28.25], [-10.28, -11.53, 29.71], [-8.23, -0.22, 30.65], [-4.12, -9.64, 30.65], [-10.31, -8.17, 31.98], [-4.15, -2.7, 56.25], [-10.01, -11.22, 56.18], [-6.5, -3.09, 56.18], [-6.15, -0.58, 54.79], [-2.05, -0.58, 54.5], [-8.32, -0.56, 52.91], [-4.0, -0.58, 52.9], [-8.23, -2.76, 51.59], [-4.12, -11.52, 51.61], [-6.16, -2.58, 50.11], [-10.29, -11.72, 50.12], [-2.05, -0.58, 48.56], [-6.17, -0.57, 48.54], [-4.27, -0.57, 46.86], [-8.05, -0.56, 46.85], [-4.11, -2.76, 45.54], [-8.23, -11.52, 45.56], [-10.28, -11.34, 44.06], [-6.18, -2.96, 44.07], [-6.16, -0.58, 42.51], [-2.05, -0.57, 42.49], [-8.39, -0.57, 40.81], [-3.94, -0.56, 40.8], [-8.23, -2.76, 39.49], [-4.12, -11.52, 39.51], [-6.18, -2.66, 38.01], [-10.28, -11.75, 38.09], [-2.03, -0.57, 36.6], [-6.18, -0.6, 36.51], [-4.26, -0.78, 34.88], [-8.07, -0.34, 34.89], [-8.24, -11.52, 34.72], [-8.27, -7.08, 56.25], [-1.78, -2.46, 56.18], [-2.39, -7.47, 56.18], [-2.03, -4.96, 54.79], [-6.17, -4.96, 54.5], [-4.21, -4.94, 52.91], [-8.11, -4.96, 52.9], [-4.11, -7.14, 51.59], [-4.12, -2.76, 51.61], [-10.28, -6.96, 50.11], [-2.06, -2.96, 50.12], [-6.16, -4.96, 48.56], [-2.05, -4.96, 48.54], [-8.39, -4.96, 46.86], [-3.94, -4.95, 46.85], [-8.23, -7.14, 45.54], [-8.23, -2.76, 45.56], [-2.05, -2.58, 44.06], [-10.29, -7.34, 44.07], [-2.05, -4.96, 42.51], [-6.17, -4.96, 42.49], [-4.27, -4.96, 40.81], [-8.05, -4.95, 40.8], [-4.11, -7.14, 39.49], [-4.12, -2.76, 39.51], [-10.28, -6.89, 37.98], [-2.06, -3.02, 37.98], [-6.17, -4.96, 36.28], [-2.06, -4.95, 36.25], [-8.39, -4.97, 34.52], [-3.95, -4.91, 34.53], [-8.24, -2.58, 33.74], [-4.15, -11.46, 56.25], [-5.89, -6.84, 56.18], [-6.5, -11.85, 56.18], [-6.15, -9.35, 54.79], [-10.28, -9.34, 54.5], [-8.32, -9.32, 52.91], [-4.0, -9.34, 52.9], [-8.23, -11.52, 51.59], [-8.23, -7.14, 51.61], [-6.16, -11.34, 50.11], [-6.18, -7.34, 50.12], [-10.27, -9.34, 48.56], [-6.17, -9.34, 48.54], [-4.27, -9.34, 46.86], [-8.05, -9.33, 46.85], [-4.11, -11.52, 45.54], [-4.12, -7.14, 45.56], [-6.16, -6.96, 44.06], [-6.18, -11.72, 44.07], [-6.16, -9.34, 42.51], [-10.28, -9.34, 42.49], [-8.39, -9.34, 40.81], [-3.94, -9.33, 40.8], [-8.23, -11.52, 39.49], [-8.23, -7.14, 39.51], [-6.18, -11.3, 38.09], [-6.16, -7.25, 38.01], [-10.31, -9.35, 36.59], [-6.16, -9.3, 36.5], [-4.27, -9.56, 34.88], [-8.08, -9.11, 34.87], [-4.12, -7.3, 33.75]], "largest_force_eV_per_A": 0.072}, "notes_on_the_results": {"known_limit": "Our DFT code often warns that a k-mesh, which is shifted off Γ, lacks the crystal's symmetry. For 107 bulk crystals with that warning, the HSE06 gaps were within 0.1 eV of VASP's. Its effect on the slabs is untested. ", "warnings": ["Cu₂HgSiTe₄'s bare levels, and so the dipole, are those of its partly filled plane, and may be far from a real surface's. So may the line-up, where the crystals hardly bond.", "The joined cell has rearranged, moving an atom of Cu in Cu₂HgSiTe₄ by 1.3 Å, and another search could end elsewhere.", "Alone, the slab of Cu₂HgSiTe₄ has rearranged, moving an atom of Cu by 1.3 Å, much as in the joined cell. Its bare levels are that slab's, and the work is measured against it."]}, "run_times": ["structure search with the learned potential PET-MAD and D3 (208 atoms): 240 s on 16 vCPUs (AMD EPYC).", "r²SCAN+rVV10 potentials and edges of a bulk crystal in our DFT code, 2 runs (4 to 8 atoms): 6 to 10 s each on 16 vCPUs (AMD EPYC).", "HSE06 band edges of a bulk crystal in our DFT code, 2 runs (4 to 8 atoms): 14 to 24 s each on 16 vCPUs (AMD EPYC).", "r²SCAN+rVV10 relaxation of a slab in our DFT code (208 atoms): 2,329 s on 60 vCPUs (Intel Xeon).", "r²SCAN+rVV10 single point of a slab in our DFT code (208 atoms): 928 s on 60 vCPUs (Intel Xeon).", "r²SCAN+rVV10 relaxation of a slab in our DFT code, 2 runs (96 to 112 atoms): 380 to 639 s each on 16 vCPUs (Intel Xeon).", "r²SCAN+rVV10 single point of a slab in our DFT code, 2 runs (96 to 112 atoms): 190 to 499 s each on 16 vCPUs (Intel Xeon)."]}